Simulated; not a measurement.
{"film": "amorphous Sn–Zn oxide (Sn:Zn = 1:1)", "defect": "an oxygen vacancy", "series": "Oxygen vacancies in amorphous Sn–Zn oxide (Sn:Zn = 1:1), from site to site", "method": "Plane-wave PAW DFT in our DFT code, at the one k-point (¼, ¼, ¼) and at the film's own fixed lattice. r²SCAN found the structures, with the middle of a smooth cutoff at 330 eV in the searches and then at 540 eV. HSE06, DD-PBE0 and HISS are single points at those structures, at 510 eV. DD-PBE0 has 1/ε∞ = 0.263 of exact exchange, by the film's calculated ε∞, and HISS is a double range-separated hybrid. An even number of electrons was relaxed without spin, and then tested for a lower magnetic state in r²SCAN, but in the hybrids only at saddles with a narrow gap. \"HSE06, relaxed\" is no single point, but has each structure converged again in HSE06. At each charge DFT relaxed starting structures about the site, and for a full shell that stayed there a learned potential proposed more. The lowest form at the site was taken, which needn't be the lowest in the cell. Where hops were searched, it then settled, step by step, into any lower minimum that it reaches with its electrons kept, either over less than 0.2 eV or, if that minimum is no hop away, by a way no higher than its lowest hop. Values are for the settled form unless they say otherwise. A vacancy lies at that O site of the perfect film which is left over when all O are matched to those by the least movement, so it can move while trapped electrons stay on some of the same metals. An ionised one often settles at another site, and its main level then includes that move. Annealing, which wasn't done, would let an ionised one find lower sites and the glass close up further about it, and so raise its levels. Where no other start held two electrons, some moved metals or an O by 1 to 3 Å to make room for them, and how fast such a form arises is unknown. A hop moves an O or H by over 1.5 Å to another site, or changes what an H is bonded to. It keeps any trapped electrons at every minimum and saddle on its way, and in r²SCAN has a barrier back of at least 0.15 eV. Its barrier is r²SCAN's highest saddle over the start, with no zero-point energy or correction for images. Where it has several, those within 0.1 eV of that one were tested too, and some lower ones, as where its prefactor is large. Its rate adds the waiting time over any of them that lengthens the wait by a quarter or more in some method. An untested one may still be the slowest. A rate is along that one way, and counts no time in any minimum but the start. A hop's end may fall further. A single hop may be undone, so these aren't the activation energies of diffusion. Climbing-image nudged elastic bands (NEBs) ran towards the likeliest neighbouring minima. A saddle was sought at each hump, and any that converged was relaxed down both sides, until saddles, or NEBs with no hump, joined the two ends, or a few rounds had run. The lowest hops found are given, with each sort of end in turn. Rates are from harmonic transition-state theory with quantum modes and no thermal expansion, times Skodje and Truhlar's tunnelling factor for a parabolic barrier. A prefactor is one saddle's rate divided by exp(−barrier/kT), so it includes the zero-point energy, which the barrier leaves out. Every method's rate has r²SCAN's prefactor, in which any other mode within 15 cm⁻¹ of zero counts as 15. The modes are the whole cell's, at the lower cutoff. Structures and charges are r²SCAN's. A metal counts as bonded to O and to H within 2.6 and 2.35 Å for Sn and 2.5 and 2.25 Å for Zn. A bond to O is broken or made if it passes that by 0.15 Å on both sides. Coordinates are in Å from the O, the vacant site, the H or the middle of two H.", "film's_making": "The film is modelled by 6 cubic and periodic cells of 155 atoms, with no surface and no hydrogen of their own. They're fully oxidised (Sn at +4, Zn at +2), so no cation dopes them, and they have no carriers. A learned potential cooled each from a melt, at 30 K/ps from 1,900 to 700 K, at no pressure. Its cations began mixed at random, and cells so small can't show whether they would separate. r²SCAN relaxed the cells to zero pressure, though a cube keeps a shear stress, mostly of 1 to 2 GPa, and aged them: it put a vacancy (neutral, and +2) or a proton at each O, or a hydride beside each metal atom, relaxed, undid that and relaxed again, and kept forms that were over 0.04 eV lower with no O–O or metal–metal bond. A wider search can still find lower ones. A sputtered or ALD film isn't made so, and its structure may differ.", "known_errors": "A random sample of defects was repeated, across some tens of amorphous oxides of In or Sn with various other cations. At the same structures, 55 r²SCAN barriers differed in VASP by 0.04 eV (root mean square; 5% of their mean). Against the RPA at the same structures, 227 barriers differed by 14% of their mean in r²SCAN, 8% in HSE06, 7% in DD-PBE0 and 18% in HISS (root mean squares). On average r²SCAN's were 7% lower, and HISS's 7% higher. The following tests are of the same methods in amorphous In–Ga–Zn oxides, and not in this film. At 34 sites r²SCAN's search was repeated with twice the effort and another seed. Of their 50 lowest barriers, 37 stayed within 0.05 eV. The rest moved by a median of 24%, and three several-fold, mostly as the defect began in another form. At the full cutoff and with opposite finite differences, 12 hops' r²SCAN prefactors moved by 0.08 of a decade (root mean square; 20%), but the harmonic approximation itself wasn't tested. Converged again in cells eight times as large, in r²SCAN at the lower cutoff, 61 barriers moved by 0.10 eV (root mean square; 12% of their mean), and most where the defect rearranges the film widely. Nine more had saddles whose filled level lay over r²SCAN's conduction edge or within 0.3 eV of it, and at least four of those ionised. Even with their electrons kept at the defect, the nine fell by 25% on average (17% in HSE06 at those structures), and two by over 75%. ", "lab_check": "Nothing that this method gives for defects in this film has been checked against measurements. Against six measured amorphous oxides with Sn or Mg, HSE06's gaps were on average 31% too narrow, and HISS's and DD-PBE0's 12 and 15% off (root mean squares). What follows is of the same method in oxides of In, Ga and Zn alone. We found no measured barrier or rate that is known to be this defect's, so these values are unchecked. Models of films' anneals and transistors' drift that were built on like calculations have missed their tests against measurements.", "cell": {"atoms": "Sn31 Zn31 O93", "side_Å": 12.45, "film's_density_g/cm³": 6.2}, "site": "cell 3, site 87 (Sn2Zn), an O that was chosen at random, apart from its cell's others, but its defect then led to a lower form of the cell, in which it needn't be a typical one", "charges": [{"charge": "+2", "start": {"vacant_O_site_in_the_perfect_film": {"its_metals_(and_how_many_O_each_has)": "Sn at 2.01 Å (5 O), Sn at 2.05 Å (5 O), Zn at 2.13 Å (4 O)", "Bader_charge_e": -1.28, "electron's_potential_energy_over_the_mean_at_O_eV": 0.31}}, "search": "11 relaxations at neighbouring places, 19 NEBs and 19 saddles", "hops": [{"hop": "the vacancy moves", "saddles_on_the_way": 1, "film's_change": {"furthest_move": "O by 2.28 Å", "move_over_0.5_Å": "5 O and 2 Zn", "bonds_broken": "1 Sn–O and 3 Zn–O", "bonds_made": "2 Sn–O and 4 Zn–O"}, "saddle": {"its_unstable_mode_moves_most": "O", "moving_O's_metals": "Sn at 1.94 Å (4 O), Sn at 2.07 Å (6 O)", "atoms_within_3.5_Å_of_the_moving_O_xyz": "O 0.00 0.00 0.00; Sn -0.46 1.61 0.97; Sn 1.60 -1.26 0.36; O 0.02 -2.51 0.86; O -1.64 -1.51 -1.53; O 2.53 -0.26 -1.08; O 1.22 2.50 0.53; Sn -0.92 -0.10 -2.75; O -2.41 1.75 0.83; Zn 2.59 1.66 -0.70; O 1.17 -2.55 -1.57; O 2.55 -0.49 2.00; Zn -1.68 -2.30 1.78; Sn -0.67 -3.22 -0.96", "imaginary_wavenumber_cm⁻¹": 51}, "end": {"metals_about_the_emptied_site": "Sn2Zn"}, "end_over_the_start_eV": {"r²SCAN": 0.28, "HSE06": 0.38, "DD-PBE0": 0.41, "HISS": 0.64, "HSE06, relaxed": 0.34}, "barrier_eV": {"r²SCAN": 0.46, "HSE06": 0.51, "DD-PBE0": 0.53, "HISS": 0.7}, "barrier's_range_across_methods": {"eV": 0.24, "percent_of_their_mean": 44}, "zero-point_change_eV": -0.03, "rates": {"100 °C": {"prefactor_THz": 10.0, "log10_of_the_rate_per_second": {"r²SCAN": 6.8, "HSE06": 6.1, "DD-PBE0": 5.8, "HISS": 3.5}, "range_in_decades": 3.3}, "250 °C": {"prefactor_THz": 8.8, "log10_of_the_rate_per_second": {"r²SCAN": 8.5, "HSE06": 8.0, "DD-PBE0": 7.8, "HISS": 6.2}, "range_in_decades": 2.4}, "400 °C": {"prefactor_THz": 8.2, "log10_of_the_rate_per_second": {"r²SCAN": 9.5, "HSE06": 9.1, "DD-PBE0": 8.9, "HISS": 7.6}, "range_in_decades": 1.8}}, "notes": ["At the saddle, a run in relaxed HSE06 failed."]}, {"hop": "the vacancy moves", "saddles_on_the_way": 1, "film's_change": {"furthest_move": "O by 1.56 Å", "move_over_0.5_Å": "1 O", "bonds_broken": "1 Sn–O and 1 Zn–O", "bonds_made": "1 Sn–O and 1 Zn–O"}, "saddle": {"its_unstable_mode_moves_most": "O", "moving_O's_metals": "Sn at 1.94 Å (4 O)", "atoms_within_3.5_Å_of_the_moving_O_xyz": "O 0.00 0.00 0.00; Sn 0.05 0.63 -1.83; Sn 0.30 1.96 1.91; Sn 0.28 -2.74 0.01; O 0.94 -2.06 1.75; O 0.99 0.30 2.68; Sn 2.45 -0.66 1.61; O 3.01 0.27 -0.05; O -1.32 -0.41 -2.81; O 2.01 -2.23 -0.90; O -1.62 2.18 1.64; Zn -0.65 -1.47 2.75; O 1.64 -0.11 -2.73; O -2.45 -1.28 2.10", "imaginary_wavenumber_cm⁻¹": 175}, "end": {"metals_about_the_emptied_site": "Sn2Zn"}, "end_over_the_start_eV": {"r²SCAN": 0.03, "HSE06": -0.02, "DD-PBE0": -0.01, "HISS": -0.02}, "barrier_eV": {"r²SCAN": 0.53, "HSE06": 0.59, "DD-PBE0": 0.6, "HISS": 0.71, "HSE06, relaxed": 0.58}, "barrier's_range_across_methods": {"eV": 0.18, "percent_of_their_mean": 30}, "zero-point_change_eV": -0.03, "rates": {"100 °C": {"prefactor_THz": 19.0, "log10_of_the_rate_per_second": {"r²SCAN": 6.1, "HSE06": 5.4, "DD-PBE0": 5.2, "HISS": 3.7, "HSE06, relaxed": 5.5}, "range_in_decades": 2.4}, "250 °C": {"prefactor_THz": 17.0, "log10_of_the_rate_per_second": {"r²SCAN": 8.1, "HSE06": 7.6, "DD-PBE0": 7.5, "HISS": 6.4, "HSE06, relaxed": 7.7}, "range_in_decades": 1.7}, "400 °C": {"prefactor_THz": 16.0, "log10_of_the_rate_per_second": {"r²SCAN": 9.2, "HSE06": 8.8, "DD-PBE0": 8.7, "HISS": 7.9, "HSE06, relaxed": 8.9}, "range_in_decades": 1.4}}, "notes": ["At the end, relaxing in HSE06 led to another structure, with a move of 0.9 Å, so that has no value."]}, {"hop": "the vacancy moves", "saddles_on_the_way": 1, "film's_change": {"furthest_move": "O by 2.47 Å", "move_over_0.5_Å": "6 O, 1 Sn and 2 Zn", "bonds_broken": "2 Sn–O and 7 Zn–O", "bonds_made": "4 Sn–O and 2 Zn–O"}, "saddle": {"its_unstable_mode_moves_most": "O", "moving_O's_metals": "Sn at 1.96 Å (4 O), Sn at 2.19 Å (6 O), Sn at 2.59 Å (5 O)", "atoms_within_3.5_Å_of_the_moving_O_xyz": "O 0.00 0.00 0.00; Sn 1.32 0.15 1.44; Sn -1.91 1.06 0.07; Sn 0.74 -1.38 -2.06; O -1.16 1.65 -1.65; O 0.53 -2.73 -0.64; O -2.70 -1.14 -0.10; O 0.30 0.99 2.89; O 1.76 -1.62 2.16; O 0.74 0.30 -3.13; O 3.08 0.88 1.05; Zn 0.55 2.18 -2.52; Zn -2.44 -1.58 1.81", "imaginary_wavenumber_cm⁻¹": 55}, "end": {"metals_about_the_emptied_site": "Sn2Zn"}, "end_over_the_start_eV": {"r²SCAN": -0.55, "HSE06": -0.46, "DD-PBE0": -0.45, "HISS": -0.34, "HSE06, relaxed": -0.47}, "barrier_eV": {"r²SCAN": 0.62, "HSE06": 0.74, "DD-PBE0": 0.76, "HISS": 0.95, "HSE06, relaxed": 0.75}, "barrier's_range_across_methods": {"eV": 0.33, "percent_of_their_mean": 43}, "zero-point_change_eV": -0.06, "rates": {"100 °C": {"prefactor_THz": 73.0, "log10_of_the_rate_per_second": {"r²SCAN": 5.5, "HSE06": 3.9, "DD-PBE0": 3.6, "HISS": 1.1, "HSE06, relaxed": 3.8}, "range_in_decades": 4.4}, "250 °C": {"prefactor_THz": 58.0, "log10_of_the_rate_per_second": {"r²SCAN": 7.8, "HSE06": 6.6, "DD-PBE0": 6.4, "HISS": 4.6, "HSE06, relaxed": 6.6}, "range_in_decades": 3.1}, "400 °C": {"prefactor_THz": 52.0, "log10_of_the_rate_per_second": {"r²SCAN": 9.1, "HSE06": 8.2, "DD-PBE0": 8.0, "HISS": 6.6, "HSE06, relaxed": 8.1}, "range_in_decades": 2.4}}}]}, {"charge": "0", "start": {"vacant_O_site_in_the_perfect_film": {"its_metals_(and_how_many_O_each_has)": "Sn at 2.01 Å (5 O), Sn at 2.05 Å (5 O), Zn at 2.13 Å (4 O)", "Bader_charge_e": -1.28, "electron's_potential_energy_over_the_mean_at_O_eV": 0.31}, "trapped_electrons": {"of_the_highest_filled_level": "Sn with 4 O has 27% (and gains 0.87 e), Sn with 4 O has 8% (and gains 0.30 e)", "closest_of_those_metals": "Sn–Sn at 3.35 Å, against 3.76 in the perfect film"}}, "search": "12 relaxations at neighbouring places, 16 NEBs and 15 saddles", "ionising": "It can give electrons to the conduction band. In r²SCAN the lowest such way found has its top 0.83 eV over the start. That is only an upper bound, and has no rate, since the band lies well over its true edge at this k-point. That way is lower than any hop that was found at this charge, so in r²SCAN it would probably ionise first.", "hops": [{"hop": "the vacancy moves", "saddles_on_the_way": 1, "film's_change": {"furthest_move": "O by 2.19 Å", "move_over_0.5_Å": "9 O, 7 Zn and 4 Sn", "bonds_broken": "5 Sn–O and 7 Zn–O", "bonds_made": "4 Sn–O and 3 Zn–O"}, "saddle": {"its_unstable_mode_moves_most": "O", "moving_O's_metals": "Zn at 1.90 Å (5 O), Sn at 2.02 Å (5 O)", "atoms_within_3.5_Å_of_the_moving_O_xyz": "O 0.00 0.00 0.00; Zn -1.39 -0.08 -1.29; Sn 1.81 0.61 -0.66; O 2.06 1.35 1.28; O 2.38 -1.31 -0.91; O 1.42 -1.36 2.16; Zn 0.48 2.15 2.02; Sn -0.46 -1.79 2.42; O -2.88 -1.15 -0.51; O -1.06 -1.95 -2.24; O -2.29 1.78 -1.28; O -1.40 2.30 1.92; Sn 0.38 3.14 -1.33; O -0.59 0.45 -3.39", "imaginary_wavenumber_cm⁻¹": 37}, "end": {"trapped_electrons": {"in_a_bond_or_lone_pair_whose_level_is_mixed_with_r²SCAN's_highest_valence_state,_or_lies_under_it": "Sn with 4 O (and gains 0.63 e), Sn with 4 O (and gains 0.61 e)", "closest_of_those_metals": "Sn–Sn at 2.97 Å, against 3.42 in the perfect film"}, "metals_about_the_emptied_site": "Sn2Zn"}, "end_over_the_start_eV": {"r²SCAN": 2.06, "HSE06": 2.16, "DD-PBE0": 2.19, "HISS": 2.37, "HSE06, relaxed": 2.14}, "barrier_eV": {"r²SCAN": 2.46, "HSE06": 2.54, "DD-PBE0": 2.56, "HISS": 2.7, "HSE06, relaxed": 2.53}, "barrier's_range_across_methods": {"eV": 0.24, "percent_of_their_mean": 9}, "zero-point_change_eV": 0.0, "rates": {"100 °C": {"prefactor_THz": 2.2, "log10_of_the_rate_per_second": {"r²SCAN": -20.9, "HSE06": -22.0, "DD-PBE0": -22.3, "HISS": -24.1, "HSE06, relaxed": -21.8}, "range_in_decades": 3.2}, "250 °C": {"prefactor_THz": 2.3, "log10_of_the_rate_per_second": {"r²SCAN": -11.3, "HSE06": -12.1, "DD-PBE0": -12.3, "HISS": -13.7, "HSE06, relaxed": -12.0}, "range_in_decades": 2.3}, "400 °C": {"prefactor_THz": 2.4, "log10_of_the_rate_per_second": {"r²SCAN": -6.0, "HSE06": -6.7, "DD-PBE0": -6.8, "HISS": -7.8, "HSE06, relaxed": -6.6}, "range_in_decades": 1.8}}}], "notes": ["The search went on past any minimum in which its electrons stayed on the same two metals, or in the same lone pair of a Sn, Sb or Ge, and counted that as its own site."]}], "note_on_the_runs": "A run of rough relaxations has up to four, with the time of all and the steps of the longest.", "run_times": ["rough r²SCAN relaxations of a search, in our DFT code, 17 runs (154 atoms): 121 to 1,343 s each on 4 vCPUs (AMD EPYC, Intel Xeon).", "rough r²SCAN bands, with their saddles and descents, in our DFT code, 83 runs (154 atoms): 164 to 5,285 s each on 4 vCPUs (AMD EPYC, Intel Xeon).", "r²SCAN saddle search and single point, in our DFT code, 6 runs (154 atoms): 279 to 543 s each on 8 vCPUs (Intel Xeon).", "single points in HSE06, DD-PBE0, HISS, with the search for lower states, in our DFT code, 8 runs (154 atoms): 35 to 58 s each on one H100.", "r²SCAN relaxation and single point, in our DFT code, 4 runs (154 atoms): 214 to 453 s each on 8 vCPUs (Intel Xeon).", "HSE06 relaxation and single point, in our DFT code, 4 runs (154 atoms): 19 to 30 s each on one H100.", "the whole cell's rough r²SCAN force constants, by finite differences, in our DFT code, 6 runs (154 atoms): 140 to 250 s each on one H100.", "HSE06 saddle search and single point, in our DFT code, 3 runs (154 atoms): 26 to 49 s each on one H100."]}